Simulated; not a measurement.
{"series": "Selective deposition: Hf(NMe₂)₄ [tetrakis(dimethylamido)hafnium] on a layer of each inhibitor on bare NiSi(010), in the setting Pnma, whose b is the shortest axis", "what_changes": "the inhibitor", "about": "These values are gathered from the members' own records, and the series may have further members that aren't given here. A pair of members is compared in the methods that have both. The methods disagree on it if two put it in opposite orders, each by more than any stated margin, and it's otherwise too close to tell if one is within that margin. Signs are counted likewise. A percentage is null where the mean size is within the margin. Agreement between methods doesn't show that they're right.", "quantities": [{"quantity": "the whole precursor's adsorption energy on the full layer, in eV", "methods_and_checks": ["Plane-wave PAW DFT on slabs in the DFT code. Learned potentials proposed the structures, r²SCAN+rVV10 converged them, and any other method is a single point on those. Energies have no zero-point terms. Each member has the fastest of its searched reactions, by transition-state theory at 250 °C and 10 Pa, so the sort can change along the series. A product can fall back until its by-product leaves, or until a further step uses it up, which is assumed to take a second. An H atom that splits off an arriving molecule on a metal is assumed not to return. The layer is one packing in a small periodic cell, on an ideal slab, and a missing molecule repeats in every cell. A real layer has a range of gaps, and boundaries and dirt, and can spread aside to make room. A co-reactant can also change it, as by hydrolysing a silane's remaining ligands. So these numbers don't say whether a real film grows. No barrier in a layer has been checked against a measurement. Forty cases on layers were searched again, from another seed and with twice the effort. In r²SCAN+rVV10, 76 bound states moved by 0.06 eV on average (5% of the binding), and three were lower by 0.2 to 0.9 eV. 126 reactions' tops moved by 0.15 eV (13% of their mean distance from the gas's level): 12 were lower by 0.2 to 1.3 eV, and 14 higher by 0.2 to 1.0. So the fastest rate at 250 °C moved over a hundredfold on 17 of 75 faces. Both searches share their potentials and their rules for sites, and can miss the same path. These are calculated steps on ideal slabs, and no forecast of whether or where a film grows, even where the methods agree. A rule that we built on such steps called 22 of 50 published cases of selective deposition rightly (44%), where always saying “no selectivity” gets 25."], "members": [{"member": "BuSH [butanethiol]", "r²SCAN+rVV10": -0.77, "rev-vdW-DF2": -0.68, "optB88-vdW": -1.04}, {"member": "aniline", "r²SCAN+rVV10": -0.92, "rev-vdW-DF2": -0.84, "optB88-vdW": -1.2}], "agreement": {"margin": 0.1, "all methods": {"on_each_member's_sign": {"agree": 2, "disagree": 0}, "on_each_pair's_order": {"agree": 1, "disagree": 0}}, "rev-vdW-DF2 against r²SCAN+rVV10": {"on_each_member's_sign": {"agree": 2, "disagree": 0}, "on_each_pair's_order": {"agree": 1, "disagree": 0}, "mean_difference": 0.085, "mean_absolute_difference_as_percent_of_the_mean_size": 10.1, "mean_absolute_difference_in_changes_between_members_as_percent_of_their_mean_size": 6.7}, "optB88-vdW against r²SCAN+rVV10": {"on_each_member's_sign": {"agree": 2, "disagree": 0}, "on_each_pair's_order": {"agree": 1, "disagree": 0}, "mean_difference": -0.275, "mean_absolute_difference_as_percent_of_the_mean_size": 32.5, "mean_absolute_difference_in_changes_between_members_as_percent_of_their_mean_size": 6.7}}}, {"quantity": "the energy of the fastest reaction's top on the full layer, from the reactants, in eV", "methods_and_checks": ["Plane-wave PAW DFT on slabs in the DFT code. Learned potentials proposed the structures, r²SCAN+rVV10 converged them, and any other method is a single point on those. Energies have no zero-point terms. Each member has the fastest of its searched reactions, by transition-state theory at 250 °C and 10 Pa, so the sort can change along the series. A product can fall back until its by-product leaves, or until a further step uses it up, which is assumed to take a second. An H atom that splits off an arriving molecule on a metal is assumed not to return. The layer is one packing in a small periodic cell, on an ideal slab, and a missing molecule repeats in every cell. A real layer has a range of gaps, and boundaries and dirt, and can spread aside to make room. A co-reactant can also change it, as by hydrolysing a silane's remaining ligands. So these numbers don't say whether a real film grows. No barrier in a layer has been checked against a measurement. Forty cases on layers were searched again, from another seed and with twice the effort. In r²SCAN+rVV10, 76 bound states moved by 0.06 eV on average (5% of the binding), and three were lower by 0.2 to 0.9 eV. 126 reactions' tops moved by 0.15 eV (13% of their mean distance from the gas's level): 12 were lower by 0.2 to 1.3 eV, and 14 higher by 0.2 to 1.0. So the fastest rate at 250 °C moved over a hundredfold on 17 of 75 faces. Both searches share their potentials and their rules for sites, and can miss the same path. These are calculated steps on ideal slabs, and no forecast of whether or where a film grows, even where the methods agree. A rule that we built on such steps called 22 of 50 published cases of selective deposition rightly (44%), where always saying “no selectivity” gets 25."], "members": [{"member": "BuSH [butanethiol]", "note": "Hf(NMe₂)₄ → C₈H₂₃HfN₄* + H*, by C–H scission. Its product has a HfC₈H₂₃N₄ with no bond to the face or the layer. Whether that would stay wasn't calculated.", "r²SCAN+rVV10": 1.89, "rev-vdW-DF2": 2.04, "optB88-vdW": 1.61}, {"member": "SiMe₃(NMe₂) [(dimethylamino)trimethylsilane]", "note": "Hf(NMe₂)₄ → C₈H₂₃HfN₄* + H*, by C–H scission. Somewhere on its path other bonds changed too, or an inhibitor was pushed up.", "r²SCAN+rVV10": 0.21, "rev-vdW-DF2": 0.64, "optB88-vdW": 0.5}, {"member": "aniline", "note": "Hf(NMe₂)₄ → C₈H₂₃HfN₄* + H*, by C–H scission.", "r²SCAN+rVV10": 0.93, "rev-vdW-DF2": 1.05, "optB88-vdW": 0.71}], "agreement": {"margin": 0.1, "all methods": {"on_each_member's_sign": {"agree": 3, "disagree": 0}, "on_each_pair's_order": {"agree": 3, "disagree": 0}}, "rev-vdW-DF2 against r²SCAN+rVV10": {"on_each_member's_sign": {"agree": 3, "disagree": 0}, "on_each_pair's_order": {"agree": 3, "disagree": 0}, "mean_difference": 0.233, "mean_absolute_difference_as_percent_of_the_mean_size": 23.1, "mean_absolute_difference_in_changes_between_members_as_percent_of_their_mean_size": 18.5}, "optB88-vdW against r²SCAN+rVV10": {"on_each_member's_sign": {"agree": 3, "disagree": 0}, "on_each_pair's_order": {"agree": 3, "disagree": 0}, "mean_difference": -0.07, "mean_absolute_difference_as_percent_of_the_mean_size": 26.1, "mean_absolute_difference_in_changes_between_members_as_percent_of_their_mean_size": 33.9}}}, {"quantity": "the whole precursor's adsorption energy on the layer with one molecule missing, in eV", "methods_and_checks": ["Plane-wave PAW DFT on slabs in the DFT code. Learned potentials proposed the structures, r²SCAN+rVV10 converged them, and any other method is a single point on those. Energies have no zero-point terms. Each member has the fastest of its searched reactions, by transition-state theory at 250 °C and 10 Pa, so the sort can change along the series. A product can fall back until its by-product leaves, or until a further step uses it up, which is assumed to take a second. An H atom that splits off an arriving molecule on a metal is assumed not to return. The layer is one packing in a small periodic cell, on an ideal slab, and a missing molecule repeats in every cell. A real layer has a range of gaps, and boundaries and dirt, and can spread aside to make room. A co-reactant can also change it, as by hydrolysing a silane's remaining ligands. So these numbers don't say whether a real film grows. No barrier in a layer has been checked against a measurement. Forty cases on layers were searched again, from another seed and with twice the effort. In r²SCAN+rVV10, 76 bound states moved by 0.06 eV on average (5% of the binding), and three were lower by 0.2 to 0.9 eV. 126 reactions' tops moved by 0.15 eV (13% of their mean distance from the gas's level): 12 were lower by 0.2 to 1.3 eV, and 14 higher by 0.2 to 1.0. So the fastest rate at 250 °C moved over a hundredfold on 17 of 75 faces. Both searches share their potentials and their rules for sites, and can miss the same path. These are calculated steps on ideal slabs, and no forecast of whether or where a film grows, even where the methods agree. A rule that we built on such steps called 22 of 50 published cases of selective deposition rightly (44%), where always saying “no selectivity” gets 25."], "members": [{"member": "BuSH [butanethiol]", "r²SCAN+rVV10": -0.65, "rev-vdW-DF2": -0.57, "optB88-vdW": -0.87}, {"member": "aniline", "r²SCAN+rVV10": -1.17, "rev-vdW-DF2": -1.05, "optB88-vdW": -1.44}], "agreement": {"margin": 0.1, "all methods": {"on_each_member's_sign": {"agree": 2, "disagree": 0}, "on_each_pair's_order": {"agree": 1, "disagree": 0}}, "rev-vdW-DF2 against r²SCAN+rVV10": {"on_each_member's_sign": {"agree": 2, "disagree": 0}, "on_each_pair's_order": {"agree": 1, "disagree": 0}, "mean_difference": 0.1, "mean_absolute_difference_as_percent_of_the_mean_size": 11.0, "mean_absolute_difference_in_changes_between_members_as_percent_of_their_mean_size": 7.7}, "optB88-vdW against r²SCAN+rVV10": {"on_each_member's_sign": {"agree": 2, "disagree": 0}, "on_each_pair's_order": {"agree": 1, "disagree": 0}, "mean_difference": -0.245, "mean_absolute_difference_as_percent_of_the_mean_size": 26.9, "mean_absolute_difference_in_changes_between_members_as_percent_of_their_mean_size": 9.6}}}, {"quantity": "the energy of the fastest reaction's top on the layer with one molecule missing, from the reactants, in eV", "methods_and_checks": ["Plane-wave PAW DFT on slabs in the DFT code. Learned potentials proposed the structures, r²SCAN+rVV10 converged them, and any other method is a single point on those. Energies have no zero-point terms. Each member has the fastest of its searched reactions, by transition-state theory at 250 °C and 10 Pa, so the sort can change along the series. A product can fall back until its by-product leaves, or until a further step uses it up, which is assumed to take a second. An H atom that splits off an arriving molecule on a metal is assumed not to return. The layer is one packing in a small periodic cell, on an ideal slab, and a missing molecule repeats in every cell. A real layer has a range of gaps, and boundaries and dirt, and can spread aside to make room. A co-reactant can also change it, as by hydrolysing a silane's remaining ligands. So these numbers don't say whether a real film grows. No barrier in a layer has been checked against a measurement. Forty cases on layers were searched again, from another seed and with twice the effort. In r²SCAN+rVV10, 76 bound states moved by 0.06 eV on average (5% of the binding), and three were lower by 0.2 to 0.9 eV. 126 reactions' tops moved by 0.15 eV (13% of their mean distance from the gas's level): 12 were lower by 0.2 to 1.3 eV, and 14 higher by 0.2 to 1.0. So the fastest rate at 250 °C moved over a hundredfold on 17 of 75 faces. Both searches share their potentials and their rules for sites, and can miss the same path. These are calculated steps on ideal slabs, and no forecast of whether or where a film grows, even where the methods agree. A rule that we built on such steps called 22 of 50 published cases of selective deposition rightly (44%), where always saying “no selectivity” gets 25."], "members": [{"member": "BuSH [butanethiol]", "note": "Hf(NMe₂)₄ → C₈H₂₃HfN₄* + H*, by C–H scission. Its product has a HfC₈H₂₃N₄ with no bond to the face or the layer. Whether that would stay wasn't calculated. Somewhere on its path inhibitors have moved across the face, with no barrier calculated for that.", "r²SCAN+rVV10": 1.24, "rev-vdW-DF2": 1.39, "optB88-vdW": 1.0}, {"member": "aniline", "note": "Hf(NMe₂)₄ → C₈H₂₃HfN₄* + H*, by C–H scission. Its product has a HfC₈H₂₃N₄ with no bond to the face or the layer. Whether that would stay wasn't calculated.", "r²SCAN+rVV10": 0.03, "rev-vdW-DF2": 0.06, "optB88-vdW": -0.33}], "agreement": {"margin": 0.1, "all methods": {"on_each_member's_sign": {"agree": 1, "disagree": 0, "too_close_to_tell": 1}, "on_each_pair's_order": {"agree": 1, "disagree": 0}}, "rev-vdW-DF2 against r²SCAN+rVV10": {"on_each_member's_sign": {"agree": 1, "disagree": 0, "too_close_to_tell": 1}, "on_each_pair's_order": {"agree": 1, "disagree": 0}, "mean_difference": 0.09, "mean_absolute_difference_as_percent_of_the_mean_size": 14.2, "mean_absolute_difference_in_changes_between_members_as_percent_of_their_mean_size": 9.9}, "optB88-vdW against r²SCAN+rVV10": {"on_each_member's_sign": {"agree": 1, "disagree": 0, "too_close_to_tell": 1}, "on_each_pair's_order": {"agree": 1, "disagree": 0}, "mean_difference": -0.3, "mean_absolute_difference_as_percent_of_the_mean_size": 47.2, "mean_absolute_difference_in_changes_between_members_as_percent_of_their_mean_size": 9.9}}}]}